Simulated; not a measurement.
{"material": "I-42d ZnSiAs₂(110) on Pnma Sb₂S₃(100)", "family": "junctions of semiconductors and insulators", "design": {"substrate": "Sb2S3", "film": "ZnSiAs2", "fit": 1}, "method": "One abrupt interface between two stoichiometric slabs in vacuum, at 0 K, with the film strained to the substrate. Indices are on the axes of each space group's standard setting. Each crystal was relaxed beforehand in r²SCAN+rVV10 in VASP. The learned potential PET-MAD ranked its faces and endings, and with D3 chose the arrangement, and but for magnetic metals and some other magnets set the film's thinning and inner displacements and each slab's far face, which DFT holds as they are. r²SCAN+rVV10 in our DFT code (PAW, 480 eV, dipole correction) relaxed up to 6 Å on each side of the interface, and the same atoms of each slab alone, for up to three pairs of endings. The values are those of the pair with the highest work of separation less the cost of its two cuts, which is the potential's less what the bare slabs gain in DFT. Band edges are those of the unstrained bulk crystals in HSE06, plus any spin–orbit shift from r²SCAN in VASP, lined up by the atoms' potentials in each slab's middle, and followed to the interface along any field there.", "check_against_measurements": {"summary": "The valence offsets were compared with published measurements on 103 pairs, whatever face was measured, and the conduction offsets on 40, many of them derived from measured gaps. They were 0.91 and 0.93 eV off (root mean square). Half of the valence offsets were within 0.38 eV, but 19 missed by over 1 eV, and the worst by 3.9 eV. Sorted afterwards, those with a face that is said to be made neutral by a partly filled plane, or with a warning of a field, did no better than predicting no change, and those with a gap of over 6 eV were about 1.2 eV off. The work and the dipole are unchecked. About a fifth of the library was added after this comparison: most of its magnets, ordered alloys and semimetals, every crystal of over 24 atoms, and those with Pr, Nd or a noble gas.", "properties": {"valence offset": {"bar": "missed, with a mean error in a change of 0.92 eV, against a bar of 0.35 and 1.76 for predicting no change", "least_change_taken_as_resolved": "0.95 eV"}, "conduction offset": {"bar": "missed, with a mean error in a change of 0.70 eV, against a bar of 0.35 and 1.42 for predicting no change", "least_change_taken_as_resolved": "0.95 eV"}}}, "known_limit": "Our DFT code often warns that a k-mesh, which is shifted off Γ, lacks the crystal's symmetry. For 107 bulk crystals with that warning, the HSE06 gaps were within 0.1 eV of VASP's. Its effect on the slabs is untested.", "warnings": ["Nothing tests how far the two crystals would react in time, or whether this interface could be grown. Other faces, endings or oxygen contents can give very different values."], "caution": "Some of these results are doubtful; see the notes after them.", "substrate": {"formula": "Sb2S3", "space_group": "Pnma", "lattice_lengths_A": [11.443, 3.839, 11.22], "face": "(100)", "cells_in_the_ending": 1, "outer_planes_before_relaxing": "S, SbS at 0.8 Å, SbS at 1.9 Å, SbS at 2.8 Å", "on_the_relaxed_bare_face": "each element's outermost atom lies at a depth of 0.0 Å for S and 0.7 Å for Sb", "hse06_gap_eV": 1.78, "r2scan_rvv10_gap_without_spin_orbit_coupling_eV": 1.47, "spin_orbit_coupling_included": true, "bare_ionisation_energy_eV": 5.78, "bare_electron_affinity_eV": 4.0}, "film": {"formula": "ZnSiAs2", "space_group": "I-42d", "lattice_lengths_A": [5.592, 5.592, 10.902], "face": "(110)", "cells_in_the_ending": 1, "outer_planes_before_relaxing": "ZnSiAs₂, ZnSiAs₂ at 2.0 Å", "on_the_relaxed_bare_face": "each element's outermost atom lies at a depth of 0.0 Å for As, 0.8 Å for Zn and 0.9 Å for Si", "note": "The lattice lengths are the unstrained crystal's, and the bare levels the strained film's.", "hse06_gap_eV": 1.69, "r2scan_rvv10_gap_without_spin_orbit_coupling_eV": 1.37, "spin_orbit_coupling_included": true, "bare_ionisation_energy_eV": 5.37, "bare_electron_affinity_eV": 3.68}, "fit": "2 cells of ZnSiAs₂(110) on 2 of Sb₂S₃(100), with [1-10] along [010], in 86.1 Å² and 176 atoms; the film is strained by +2.9% and −2.9% in the plane and −0.5% along its normal", "values": {"valence_offset_eV": 0.84, "conduction_offset_eV": 0.75, "work_of_separation_J_per_m2": 0.4, "shortest_distance_across_A": 2.17, "interface_dipole_eV": 0.43, "alignment": "staggered (type II), with the lower conduction edge in Sb₂S₃ and the higher valence edge in ZnSiAs₂"}, "standard_errors": {}, "definitions": {"valence_offset_eV": "The film's valence edge less the substrate's.", "conduction_offset_eV": "The film's conduction edge less the substrate's.", "work_of_separation_J_per_m2": "The energy to part the interface into two relaxed slabs, with the film still strained.", "shortest_distance_across_A": "The shortest distance between an atom of the substrate and one of the film.", "interface_dipole_eV": "How far joining raises the film's levels against the substrate's, from where a common vacuum level puts them."}, "search": ["the learned potential PET-MAD, with D3's dispersion, relaxed 32 placings, and has a work of separation of 0.42 J/m² for this one", "Sb₂S₃ ends, before relaxing and in one cell of its face, in S, SbS at 0.8 Å, SbS at 1.9 Å, SbS at 2.8 Å", "ZnSiAs₂ ends, before relaxing and in one cell of its face, in ZnSiAs₂, ZnSiAs₂ at 2.0 Å"], "other_endings": [], "bonding": "shortest distance across 2.17 Å (Si–S, the film's atom first); contacts within 1.17 times their covalent radii and 0.7 Å of both atoms' shortest: Si–S 1.2 per nm² at 2.17 Å, As–S 1.2 per nm² at 2.29 Å, Zn–S 1.2 per nm² at 2.41 Å, As–Sb 2.3 per nm² at 2.65–2.82 Å", "structure": {"cell_A": [[7.678, 0.0, 0.0], [0.0, 11.22, 0.0], [0.0, 0.0, 60.48]], "symbols": "S Sb S S Sb Sb S S Sb S S Sb S S Sb Sb S S Sb S S Sb S S Sb Sb S S Sb S S Sb S S Sb Sb S S Sb S S Sb S S Sb Sb S S Sb S S Sb S S Sb Sb S S Sb S S Sb S S Sb Sb S S Sb S S Sb S S Sb Sb S S Sb S As Zn Si As As Zn Si As As Zn Si As As Zn Si As As Zn Si As As Zn Si As As Zn Si As As Zn Si As As Zn Si As As Zn Si As As Zn Si As As Zn Si As As Zn Si As As Zn Si As As Zn Si As As Zn Si As As Zn Si As As Zn Si As As Zn Si As As Zn Si As As Zn Si As As Zn Si As As Zn Si As As Zn Si As", "substrate_atoms": 80, "positions_from_the_learned_potential_A": [[0.95, 2.08, 7.31], [2.87, 0.43, 8.0], [2.87, 4.95, 8.05], [0.96, 9.77, 9.13], [0.95, 3.83, 9.24], [2.87, 7.6, 9.99], [2.87, 1.31, 10.27], [0.95, 6.25, 11.03], [0.95, 10.8, 11.37], [2.87, 9.02, 12.04], [0.96, 3.47, 13.04], [2.88, 5.22, 13.7], [2.88, 0.68, 13.97], [0.96, 6.98, 14.82], [0.96, 1.95, 15.06], [2.88, 9.27, 15.72], [2.88, 4.24, 15.96], [0.96, 10.54, 16.81], [0.96, 6.0, 17.08], [2.88, 7.75, 17.73], [0.96, 2.14, 18.77], [2.88, 0.39, 19.42], [2.88, 4.93, 19.69], [0.96, 9.85, 20.54], [0.96, 3.66, 20.78], [2.88, 7.56, 21.44], [2.88, 1.37, 21.68], [0.96, 6.29, 22.53], [0.96, 10.83, 22.8], [2.88, 9.08, 23.46], [0.96, 3.49, 24.58], [2.91, 4.95, 25.18], [2.69, 0.57, 25.76], [0.95, 7.05, 26.1], [0.84, 2.06, 26.61], [2.67, 9.64, 27.6], [2.84, 4.1, 27.54], [1.47, 0.01, 29.16], [0.98, 5.89, 28.61], [2.95, 7.83, 29.55], [4.79, 2.08, 7.31], [6.71, 0.43, 8.0], [6.71, 4.95, 8.05], [4.79, 9.77, 9.13], [4.79, 3.83, 9.24], [6.71, 7.6, 9.99], [6.71, 1.31, 10.27], [4.79, 6.25, 11.03], [4.79, 10.8, 11.37], [6.71, 9.02, 12.04], [4.8, 3.47, 13.04], [6.72, 5.22, 13.7], [6.72, 0.68, 13.97], [4.8, 6.98, 14.82], [4.8, 1.95, 15.06], [6.72, 9.27, 15.72], [6.72, 4.24, 15.96], [4.8, 10.54, 16.81], [4.8, 6.0, 17.08], [6.72, 7.75, 17.73], [4.8, 2.14, 18.77], [6.72, 0.39, 19.42], [6.72, 4.93, 19.69], [4.8, 9.85, 20.54], [4.8, 3.66, 20.78], [6.72, 7.56, 21.44], [6.72, 1.37, 21.68], [4.8, 6.29, 22.53], [4.8, 10.83, 22.8], [6.72, 9.08, 23.46], [4.69, 3.29, 24.56], [6.76, 5.71, 25.25], [6.73, 0.72, 25.44], [4.98, 7.44, 26.09], [4.78, 1.85, 26.58], [6.61, 9.0, 26.98], [6.71, 4.44, 27.56], [4.9, 10.47, 28.06], [4.86, 5.88, 28.77], [6.73, 7.65, 29.27], [2.96, 7.59, 53.17], [4.9, 0.8, 52.33], [0.89, 0.9, 52.32], [2.85, 2.04, 52.85], [1.03, 10.28, 50.88], [2.94, 8.74, 50.95], [2.96, 3.28, 50.84], [4.86, 10.24, 50.74], [2.97, 1.89, 48.89], [1.03, 0.45, 48.84], [4.83, 0.44, 48.84], [2.88, 7.46, 48.83], [4.8, 10.27, 46.94], [2.92, 3.24, 46.88], [2.92, 8.85, 46.89], [1.04, 10.28, 46.84], [2.96, 7.47, 44.97], [4.84, 0.43, 44.92], [1.0, 0.44, 44.92], [2.88, 1.85, 44.87], [0.96, 10.27, 43.0], [2.92, 8.85, 42.95], [2.92, 3.24, 42.96], [4.88, 10.28, 42.91], [2.96, 1.86, 41.03], [1.0, 0.43, 40.99], [4.84, 0.44, 40.99], [2.88, 7.46, 40.94], [4.8, 10.27, 39.07], [2.92, 3.24, 39.02], [2.92, 8.85, 39.02], [1.04, 10.28, 38.98], [2.96, 7.47, 37.1], [4.84, 0.43, 37.06], [1.0, 0.44, 37.05], [2.88, 1.85, 37.01], [0.97, 10.28, 35.11], [2.92, 8.84, 35.1], [2.9, 3.26, 35.1], [4.87, 10.25, 35.1], [2.97, 1.83, 33.22], [0.95, 0.52, 33.12], [4.89, 0.44, 33.19], [2.91, 7.43, 33.12], [4.76, 10.53, 31.15], [6.64, 9.0, 31.24], [2.99, 9.01, 31.38], [1.02, 10.26, 31.17], [6.8, 1.98, 53.17], [1.06, 6.41, 52.33], [4.72, 6.51, 52.32], [6.69, 7.65, 52.85], [4.87, 4.67, 50.88], [6.78, 3.13, 50.95], [6.8, 8.89, 50.84], [1.02, 4.63, 50.74], [6.81, 7.5, 48.89], [4.87, 6.06, 48.84], [0.99, 6.05, 48.84], [6.72, 1.85, 48.83], [0.96, 4.66, 46.94], [6.76, 8.85, 46.88], [6.76, 3.24, 46.89], [4.88, 4.67, 46.84], [6.8, 1.86, 44.97], [1.0, 6.04, 44.92], [4.84, 6.05, 44.92], [6.72, 7.46, 44.87], [4.8, 4.66, 43.0], [6.76, 3.24, 42.95], [6.76, 8.85, 42.96], [1.04, 4.67, 42.91], [6.8, 7.47, 41.03], [4.84, 6.04, 40.99], [1.0, 6.05, 40.99], [6.72, 1.85, 40.94], [0.96, 4.66, 39.07], [6.76, 8.85, 39.02], [6.76, 3.24, 39.02], [4.88, 4.67, 38.98], [6.8, 1.86, 37.1], [1.0, 6.04, 37.06], [4.84, 6.05, 37.05], [6.72, 7.46, 37.01], [4.81, 4.66, 35.14], [6.77, 3.24, 35.09], [6.76, 8.85, 35.09], [1.03, 4.69, 35.03], [6.79, 7.48, 33.14], [4.87, 6.01, 33.1], [0.99, 6.05, 33.06], [6.7, 1.92, 33.08], [0.9, 4.58, 31.17], [3.02, 3.52, 31.51], [6.8, 2.95, 30.88], [5.07, 4.59, 31.1]], "relaxed_positions_A": [[0.95, 2.08, 7.31], [2.87, 0.43, 8.0], [2.87, 4.95, 8.05], [0.96, 9.77, 9.13], [0.95, 3.83, 9.24], [2.87, 7.6, 9.99], [2.87, 1.31, 10.27], [0.95, 6.25, 11.03], [0.95, 10.8, 11.37], [2.87, 9.02, 12.04], [0.96, 3.47, 13.04], [2.88, 5.22, 13.7], [2.88, 0.68, 13.97], [0.96, 6.98, 14.82], [0.96, 1.95, 15.06], [2.88, 9.27, 15.72], [2.88, 4.24, 15.96], [0.96, 10.54, 16.81], [0.96, 6.0, 17.08], [2.88, 7.75, 17.73], [0.96, 2.14, 18.77], [2.88, 0.39, 19.42], [2.88, 4.93, 19.69], [0.96, 9.85, 20.54], [0.96, 3.66, 20.78], [2.88, 7.56, 21.44], [2.88, 1.37, 21.68], [0.96, 6.29, 22.53], [0.96, 10.83, 22.8], [2.88, 9.08, 23.46], [0.94, 3.45, 24.55], [2.88, 4.89, 25.21], [2.71, 0.52, 25.74], [0.95, 7.06, 26.11], [0.84, 2.0, 26.57], [2.67, 9.59, 27.67], [2.81, 4.01, 27.54], [1.48, 0.0, 29.17], [0.98, 5.84, 28.68], [2.94, 7.86, 29.62], [4.79, 2.08, 7.31], [6.71, 0.43, 8.0], [6.71, 4.95, 8.05], [4.79, 9.77, 9.13], [4.79, 3.83, 9.24], [6.71, 7.6, 9.99], [6.71, 1.31, 10.27], [4.79, 6.25, 11.03], [4.79, 10.8, 11.37], [6.71, 9.02, 12.04], [4.8, 3.47, 13.04], [6.72, 5.22, 13.7], [6.72, 0.68, 13.97], [4.8, 6.98, 14.82], [4.8, 1.95, 15.06], [6.72, 9.27, 15.72], [6.72, 4.24, 15.96], [4.8, 10.54, 16.81], [4.8, 6.0, 17.08], [6.72, 7.75, 17.73], [4.8, 2.14, 18.77], [6.72, 0.39, 19.42], [6.72, 4.93, 19.69], [4.8, 9.85, 20.54], [4.8, 3.66, 20.78], [6.72, 7.56, 21.44], [6.72, 1.37, 21.68], [4.8, 6.29, 22.53], [4.8, 10.83, 22.8], [6.72, 9.08, 23.46], [4.71, 3.28, 24.58], [6.76, 5.74, 25.29], [6.72, 0.65, 25.39], [5.01, 7.48, 26.1], [4.78, 1.8, 26.57], [6.65, 8.98, 27.07], [6.71, 4.45, 27.6], [4.91, 10.48, 28.05], [4.83, 5.86, 28.79], [6.71, 7.6, 29.32], [2.96, 7.61, 53.19], [4.9, 0.82, 52.36], [0.89, 0.92, 52.35], [2.85, 2.06, 52.88], [1.03, 10.31, 50.9], [2.94, 8.77, 50.97], [2.96, 3.3, 50.87], [4.86, 10.26, 50.77], [2.97, 1.91, 48.92], [1.03, 0.47, 48.86], [4.83, 0.46, 48.87], [2.88, 7.49, 48.86], [4.8, 10.29, 46.96], [2.92, 3.26, 46.91], [2.92, 8.88, 46.92], [1.04, 10.3, 46.87], [2.96, 7.5, 45.0], [4.84, 0.46, 44.95], [1.0, 0.46, 44.95], [2.88, 1.88, 44.9], [0.96, 10.29, 43.03], [2.92, 8.87, 42.98], [2.92, 3.27, 42.99], [4.88, 10.3, 42.94], [2.96, 1.89, 41.06], [1.01, 0.46, 41.02], [4.84, 0.46, 41.02], [2.88, 7.49, 40.97], [4.8, 10.29, 39.1], [2.92, 3.26, 39.04], [2.92, 8.88, 39.05], [1.04, 10.3, 39.0], [2.96, 7.5, 37.13], [4.84, 0.46, 37.08], [1.0, 0.46, 37.08], [2.88, 1.88, 37.03], [0.97, 10.29, 35.14], [2.93, 8.87, 35.14], [2.9, 3.28, 35.12], [4.89, 10.29, 35.11], [2.97, 1.85, 33.24], [0.94, 0.54, 33.16], [4.9, 0.46, 33.21], [2.93, 7.45, 33.16], [4.74, 10.55, 31.17], [6.61, 9.01, 31.27], [2.98, 9.05, 31.44], [1.0, 10.27, 31.19], [6.8, 2.0, 53.19], [1.06, 6.43, 52.36], [4.73, 6.53, 52.35], [6.69, 7.67, 52.88], [4.87, 4.7, 50.9], [6.78, 3.16, 50.97], [6.8, 8.91, 50.87], [1.02, 4.65, 50.77], [6.81, 7.52, 48.92], [4.87, 6.08, 48.86], [0.99, 6.07, 48.87], [6.72, 1.88, 48.86], [0.96, 4.68, 46.96], [6.76, 8.87, 46.91], [6.76, 3.27, 46.92], [4.88, 4.69, 46.87], [6.8, 1.89, 45.0], [1.01, 6.07, 44.95], [4.84, 6.07, 44.95], [6.72, 7.49, 44.9], [4.8, 4.68, 43.03], [6.76, 3.26, 42.98], [6.76, 8.88, 42.99], [1.04, 4.69, 42.94], [6.8, 7.5, 41.06], [4.84, 6.07, 41.02], [1.0, 6.07, 41.02], [6.72, 1.88, 40.97], [0.96, 4.68, 39.1], [6.76, 8.87, 39.04], [6.76, 3.27, 39.05], [4.88, 4.69, 39.0], [6.8, 1.89, 37.13], [1.01, 6.07, 37.08], [4.84, 6.07, 37.08], [6.72, 7.49, 37.03], [4.8, 4.68, 35.16], [6.76, 3.27, 35.11], [6.76, 8.87, 35.12], [1.03, 4.71, 35.04], [6.79, 7.5, 33.17], [4.87, 6.0, 33.1], [1.01, 6.09, 33.08], [6.7, 1.96, 33.08], [0.87, 4.57, 31.19], [3.0, 3.5, 31.5], [6.79, 2.91, 30.85], [5.06, 4.57, 31.1]], "largest_force_eV_per_A": 0.025}, "notes_on_the_results": {"warnings": ["The joined cell has rearranged, moving an atom of S in Sb₂S₃ by 1.3 Å, and another search could end elsewhere.", "The crystals have begun to react or mix, and the values include that. These atoms have lost at least half of their shortest bonds to their own crystal, and are bonded to the other: 1 S of Sb₂S₃ (from Sb to As)."]}, "run_times": ["structure search with the learned potential PET-MAD and D3 (176 atoms): 337 s on 16 vCPUs (AMD EPYC).", "r²SCAN+rVV10 potentials and edges of a bulk crystal in our DFT code, 2 runs (8 to 20 atoms): 6 to 8 s each on 16 vCPUs (AMD EPYC).", "HSE06 band edges of a bulk crystal in our DFT code, 2 runs (8 to 20 atoms): 18 s each on 16 vCPUs (AMD EPYC, Intel Xeon).", "r²SCAN+rVV10 relaxation of a slab in our DFT code, 3 runs (80 to 176 atoms): 57 to 416 s each on 16 vCPUs (AMD EPYC).", "r²SCAN+rVV10 single point of a slab in our DFT code, 3 runs (80 to 176 atoms): 62 to 343 s each on 16 vCPUs (AMD EPYC)."]}